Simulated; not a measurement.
{"series": "Diffusion of W along grain boundaries of Ru (hcp)", "what_changes": "the boundary", "about": "These values are gathered from the members' own records, and the series may have further members that aren't given here. A pair of members is compared in the methods that have both. The methods disagree on it if two put it in opposite orders, each by more than any stated margin, and it's otherwise too close to tell if one is within that margin. Signs are counted likewise. A percentage is null where the mean size is within the margin. Agreement between methods doesn't show that they're right.", "quantities": [{"quantity": "activation energy in the easiest direction, in eV", "methods_and_checks": ["r²SCAN forms and saddles in the DFT code, from a learned potential's search, with the other methods as single points on those structures, scaled to their own lattices. They're at 0 K, with one defect in a small periodic cell. Each activation energy counts from the lowest state in its own cell, so a boundary that binds the mover can have a higher one than the crystal and still carry more. H, B, C, N and O were made to travel only as interstitials. This sort missed its lab check, of activation energies in metals. Differences between guests in one metal were off by 0.41 eV, or 148% of their measured size. Differences between metals' self-diffusion were off by 0.50 eV, or 54% of their measured size. Most guests' measurements are of the triple product, which includes segregation, and were compared with the route's top over the guest in the perfect crystal. The median of three of our higher-energy boundaries stood for a polycrystal. Each was taken in its easiest direction, though a real polycrystal needs the harder ones too."], "members": [{"member": "Σ13 (31-40)[0001] symmetric tilt boundary", "r²SCAN": 3.02, "PBEsol": 3.19, "RPBE": 2.83}, {"member": "(10-11)[1-210] symmetric tilt boundary", "r²SCAN": 4.0, "PBEsol": 4.24, "RPBE": 3.76}, {"member": "(11-22)[1-100] symmetric tilt boundary", "r²SCAN": 3.65, "PBEsol": 3.86, "RPBE": 3.4}, {"member": "(10-13)[1-210] symmetric tilt boundary", "r²SCAN": 3.29, "PBEsol": 3.53, "RPBE": 3.09}, {"member": "(10-12)[1-210] symmetric tilt boundary", "r²SCAN": 3.87, "PBEsol": 4.14, "RPBE": 3.62}, {"member": "(11-21)[1-100] symmetric tilt boundary", "r²SCAN": 3.27, "PBEsol": 3.5, "RPBE": 3.05}, {"member": "(20-21)[1-210] symmetric tilt boundary", "r²SCAN": 3.16, "PBEsol": 3.36, "RPBE": 2.95}, {"member": "Σ7 (0001) twist boundary", "r²SCAN": 3.47, "PBEsol": 3.73, "RPBE": 3.27}, {"member": "Σ7 (21-30)[0001] symmetric tilt boundary", "r²SCAN": 2.68, "PBEsol": 2.89, "RPBE": 2.51}, {"member": "(11-23)[1-100] symmetric tilt boundary", "r²SCAN": 2.76, "PBEsol": 2.95, "RPBE": 2.56}, {"member": "(21-31) twin boundary", "r²SCAN": 3.14, "PBEsol": 3.25, "RPBE": 2.88}, {"member": "(11-24)[1-100] symmetric tilt boundary", "note": "For W as an interstitial, or on a site beside an interstitial Ru atom, at the boundary: in this narrow cell it can travel through its periodic image, by a closed row of displaced atoms or by leaving a part of itself behind, which is no lone defect's route. Such forms, and the hops whose proposed paths do so, were set aside. ", "r²SCAN": 2.85, "PBEsol": 2.98, "RPBE": 2.63}], "agreement": {"margin": 0.05, "all methods": {"on_each_member's_sign": {"agree": 12, "disagree": 0}, "on_each_pair's_order": {"agree": 61, "disagree": 0, "too_close_to_tell": 5}}, "PBEsol against r²SCAN": {"on_each_member's_sign": {"agree": 12, "disagree": 0}, "on_each_pair's_order": {"agree": 63, "disagree": 0, "too_close_to_tell": 3}, "mean_difference": 0.205, "mean_absolute_difference_as_percent_of_the_mean_size": 6.3, "mean_absolute_difference_in_changes_between_members_as_percent_of_their_mean_size": 11.4}, "RPBE against r²SCAN": {"on_each_member's_sign": {"agree": 12, "disagree": 0}, "on_each_pair's_order": {"agree": 62, "disagree": 0, "too_close_to_tell": 4}, "mean_difference": -0.218, "mean_absolute_difference_as_percent_of_the_mean_size": 6.7, "mean_absolute_difference_in_changes_between_members_as_percent_of_their_mean_size": 6.5}}}, {"quantity": "segregation energy of the lowest state, in eV (negative where it's bound)", "methods_and_checks": ["r²SCAN forms and saddles in the DFT code, from a learned potential's search, with the other methods as single points on those structures, scaled to their own lattices. They're at 0 K, with one defect in a small periodic cell. Each activation energy counts from the lowest state in its own cell, so a boundary that binds the mover can have a higher one than the crystal and still carry more. H, B, C, N and O were made to travel only as interstitials. This sort missed its lab check, of activation energies in metals. Differences between guests in one metal were off by 0.41 eV, or 148% of their measured size. Differences between metals' self-diffusion were off by 0.50 eV, or 54% of their measured size. Most guests' measurements are of the triple product, which includes segregation, and were compared with the route's top over the guest in the perfect crystal. The median of three of our higher-energy boundaries stood for a polycrystal. Each was taken in its easiest direction, though a real polycrystal needs the harder ones too."], "members": [{"member": "Σ13 (31-40)[0001] symmetric tilt boundary", "r²SCAN": -0.34, "PBEsol": -0.32, "RPBE": -0.3}, {"member": "(10-11)[1-210] symmetric tilt boundary", "r²SCAN": -0.21, "PBEsol": -0.24, "RPBE": -0.19}, {"member": "(11-22)[1-100] symmetric tilt boundary", "r²SCAN": -0.16, "PBEsol": -0.18, "RPBE": -0.14}, {"member": "(10-13)[1-210] symmetric tilt boundary", "r²SCAN": -0.28, "PBEsol": -0.31, "RPBE": -0.25}, {"member": "(10-12)[1-210] symmetric tilt boundary", "r²SCAN": -0.2, "PBEsol": -0.25, "RPBE": -0.17}, {"member": "(11-21)[1-100] symmetric tilt boundary", "r²SCAN": -0.17, "PBEsol": -0.17, "RPBE": -0.15}, {"member": "(20-21)[1-210] symmetric tilt boundary", "r²SCAN": -0.2, "PBEsol": -0.23, "RPBE": -0.19}, {"member": "Σ7 (0001) twist boundary", "r²SCAN": -0.13, "PBEsol": -0.14, "RPBE": -0.11}, {"member": "Σ7 (21-30)[0001] symmetric tilt boundary", "r²SCAN": -0.34, "PBEsol": -0.39, "RPBE": -0.3}, {"member": "(11-23)[1-100] symmetric tilt boundary", "r²SCAN": -0.3, "PBEsol": -0.37, "RPBE": -0.27}, {"member": "(21-31) twin boundary", "r²SCAN": -0.24, "PBEsol": -0.27, "RPBE": -0.2}, {"member": "(11-24)[1-100] symmetric tilt boundary", "note": "For W as an interstitial, or on a site beside an interstitial Ru atom, at the boundary: in this narrow cell it can travel through its periodic image, by a closed row of displaced atoms or by leaving a part of itself behind, which is no lone defect's route. Such forms, and the hops whose proposed paths do so, were set aside. ", "r²SCAN": -0.09, "PBEsol": -0.13, "RPBE": -0.08}], "agreement": {"margin": 0.05, "all methods": {"on_each_member's_sign": {"agree": 12, "disagree": 0}, "on_each_pair's_order": {"agree": 39, "disagree": 0, "too_close_to_tell": 27}}, "PBEsol against r²SCAN": {"on_each_member's_sign": {"agree": 12, "disagree": 0}, "on_each_pair's_order": {"agree": 41, "disagree": 0, "too_close_to_tell": 25}, "mean_difference": -0.0283, "mean_absolute_difference_as_percent_of_the_mean_size": 14.3, "mean_absolute_difference_in_changes_between_members_as_percent_of_their_mean_size": 28.9}, "RPBE against r²SCAN": {"on_each_member's_sign": {"agree": 12, "disagree": 0}, "on_each_pair's_order": {"agree": 42, "disagree": 0, "too_close_to_tell": 24}, "mean_difference": 0.0258, "mean_absolute_difference_as_percent_of_the_mean_size": 11.7, "mean_absolute_difference_in_changes_between_members_as_percent_of_their_mean_size": 13.2}}}, {"quantity": "activation energy in the easiest direction less the perfect crystal's, in eV", "methods_and_checks": ["r²SCAN forms and saddles in the DFT code, from a learned potential's search, with the other methods as single points on those structures, scaled to their own lattices. They're at 0 K, with one defect in a small periodic cell. Each activation energy counts from the lowest state in its own cell, so a boundary that binds the mover can have a higher one than the crystal and still carry more. H, B, C, N and O were made to travel only as interstitials. This sort missed its lab check, of activation energies in metals. Differences between guests in one metal were off by 0.41 eV, or 148% of their measured size. Differences between metals' self-diffusion were off by 0.50 eV, or 54% of their measured size. Most guests' measurements are of the triple product, which includes segregation, and were compared with the route's top over the guest in the perfect crystal. The median of three of our higher-energy boundaries stood for a polycrystal. Each was taken in its easiest direction, though a real polycrystal needs the harder ones too."], "members": [{"member": "Σ13 (31-40)[0001] symmetric tilt boundary", "r²SCAN": -2.24, "PBEsol": -2.36, "RPBE": -2.08}, {"member": "(10-11)[1-210] symmetric tilt boundary", "r²SCAN": -1.27, "PBEsol": -1.31, "RPBE": -1.15}, {"member": "(11-22)[1-100] symmetric tilt boundary", "r²SCAN": -1.62, "PBEsol": -1.69, "RPBE": -1.5}, {"member": "(10-13)[1-210] symmetric tilt boundary", "r²SCAN": -1.98, "PBEsol": -2.03, "RPBE": -1.81}, {"member": "(10-12)[1-210] symmetric tilt boundary", "r²SCAN": -1.39, "PBEsol": -1.42, "RPBE": -1.28}, {"member": "(11-21)[1-100] symmetric tilt boundary", "r²SCAN": -1.99, "PBEsol": -2.05, "RPBE": -1.85}, {"member": "(20-21)[1-210] symmetric tilt boundary", "r²SCAN": -2.11, "PBEsol": -2.2, "RPBE": -1.96}, {"member": "Σ7 (0001) twist boundary", "r²SCAN": -1.79, "PBEsol": -1.83, "RPBE": -1.64}, {"member": "Σ7 (21-30)[0001] symmetric tilt boundary", "r²SCAN": -2.58, "PBEsol": -2.67, "RPBE": -2.39}, {"member": "(11-23)[1-100] symmetric tilt boundary", "r²SCAN": -2.51, "PBEsol": -2.61, "RPBE": -2.34}, {"member": "(21-31) twin boundary", "r²SCAN": -2.13, "PBEsol": -2.31, "RPBE": -2.02}, {"member": "(11-24)[1-100] symmetric tilt boundary", "note": "For W as an interstitial, or on a site beside an interstitial Ru atom, at the boundary: in this narrow cell it can travel through its periodic image, by a closed row of displaced atoms or by leaving a part of itself behind, which is no lone defect's route. Such forms, and the hops whose proposed paths do so, were set aside. ", "r²SCAN": -2.42, "PBEsol": -2.57, "RPBE": -2.27}], "agreement": {"margin": 0.05, "all methods": {"on_each_member's_sign": {"agree": 12, "disagree": 0}, "on_each_pair's_order": {"agree": 61, "disagree": 0, "too_close_to_tell": 5}}, "PBEsol against r²SCAN": {"on_each_member's_sign": {"agree": 12, "disagree": 0}, "on_each_pair's_order": {"agree": 62, "disagree": 0, "too_close_to_tell": 4}, "mean_difference": -0.085, "mean_absolute_difference_as_percent_of_the_mean_size": 4.2, "mean_absolute_difference_in_changes_between_members_as_percent_of_their_mean_size": 10.8}, "RPBE against r²SCAN": {"on_each_member's_sign": {"agree": 12, "disagree": 0}, "on_each_pair's_order": {"agree": 63, "disagree": 0, "too_close_to_tell": 3}, "mean_difference": 0.145, "mean_absolute_difference_as_percent_of_the_mean_size": 7.2, "mean_absolute_difference_in_changes_between_members_as_percent_of_their_mean_size": 6.1}}}, {"quantity": "activation energy of that mover's dilute flux in the easiest direction less the perfect crystal's, in eV (with the segregation energy counted)", "methods_and_checks": ["r²SCAN forms and saddles in the DFT code, from a learned potential's search, with the other methods as single points on those structures, scaled to their own lattices. They're at 0 K, with one defect in a small periodic cell. Each activation energy counts from the lowest state in its own cell, so a boundary that binds the mover can have a higher one than the crystal and still carry more. H, B, C, N and O were made to travel only as interstitials. This sort missed its lab check, of activation energies in metals. Differences between guests in one metal were off by 0.41 eV, or 148% of their measured size. Differences between metals' self-diffusion were off by 0.50 eV, or 54% of their measured size. Most guests' measurements are of the triple product, which includes segregation, and were compared with the route's top over the guest in the perfect crystal. The median of three of our higher-energy boundaries stood for a polycrystal. Each was taken in its easiest direction, though a real polycrystal needs the harder ones too."], "members": [{"member": "Σ13 (31-40)[0001] symmetric tilt boundary", "r²SCAN": -2.59, "PBEsol": -2.69, "RPBE": -2.37}, {"member": "(10-11)[1-210] symmetric tilt boundary", "r²SCAN": -1.48, "PBEsol": -1.55, "RPBE": -1.34}, {"member": "(11-22)[1-100] symmetric tilt boundary", "r²SCAN": -1.78, "PBEsol": -1.87, "RPBE": -1.65}, {"member": "(10-13)[1-210] symmetric tilt boundary", "r²SCAN": -2.26, "PBEsol": -2.34, "RPBE": -2.06}, {"member": "(10-12)[1-210] symmetric tilt boundary", "r²SCAN": -1.59, "PBEsol": -1.66, "RPBE": -1.46}, {"member": "(11-21)[1-100] symmetric tilt boundary", "r²SCAN": -2.17, "PBEsol": -2.23, "RPBE": -2.0}, {"member": "(20-21)[1-210] symmetric tilt boundary", "r²SCAN": -2.31, "PBEsol": -2.43, "RPBE": -2.14}, {"member": "Σ7 (0001) twist boundary", "r²SCAN": -1.93, "PBEsol": -1.97, "RPBE": -1.75}, {"member": "Σ7 (21-30)[0001] symmetric tilt boundary", "r²SCAN": -2.92, "PBEsol": -3.06, "RPBE": -2.69}, {"member": "(11-23)[1-100] symmetric tilt boundary", "r²SCAN": -2.81, "PBEsol": -2.98, "RPBE": -2.61}, {"member": "(21-31) twin boundary", "r²SCAN": -2.37, "PBEsol": -2.58, "RPBE": -2.23}, {"member": "(11-24)[1-100] symmetric tilt boundary", "note": "For W as an interstitial, or on a site beside an interstitial Ru atom, at the boundary: in this narrow cell it can travel through its periodic image, by a closed row of displaced atoms or by leaving a part of itself behind, which is no lone defect's route. Such forms, and the hops whose proposed paths do so, were set aside. ", "r²SCAN": -2.51, "PBEsol": -2.71, "RPBE": -2.35}], "agreement": {"margin": 0.05, "all methods": {"on_each_member's_sign": {"agree": 12, "disagree": 0}, "on_each_pair's_order": {"agree": 64, "disagree": 0, "too_close_to_tell": 2}}, "PBEsol against r²SCAN": {"on_each_member's_sign": {"agree": 12, "disagree": 0}, "on_each_pair's_order": {"agree": 64, "disagree": 0, "too_close_to_tell": 2}, "mean_difference": -0.113, "mean_absolute_difference_as_percent_of_the_mean_size": 5.1, "mean_absolute_difference_in_changes_between_members_as_percent_of_their_mean_size": 12.0}, "RPBE against r²SCAN": {"on_each_member's_sign": {"agree": 12, "disagree": 0}, "on_each_pair's_order": {"agree": 64, "disagree": 0, "too_close_to_tell": 2}, "mean_difference": 0.172, "mean_absolute_difference_as_percent_of_the_mean_size": 7.7, "mean_absolute_difference_in_changes_between_members_as_percent_of_their_mean_size": 7.5}}}]}